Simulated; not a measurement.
{"material": "I4/mmm WSi₂(001) on I4/mmm Sr₄As₂O(001)", "family": "metals on semiconductors and insulators", "design": {"substrate": "Sr4As2O", "film": "WSi2", "fit": 1}, "method": "One abrupt interface between two stoichiometric slabs in vacuum, at 0 K, with the film strained to the substrate. Indices are on the axes of each space group's standard setting. Each crystal was relaxed beforehand in r²SCAN+rVV10 in VASP. The learned potential PET-MAD ranked its faces and endings, and with D3 chose the arrangement, and but for magnetic metals and some other magnets set the film's thinning and inner displacements and each slab's far face, which DFT holds as they are. r²SCAN+rVV10 in our DFT code (PAW, 480 eV, dipole correction) relaxed up to 6 Å on each side of the interface, and the same atoms of each slab alone, for up to three pairs of endings. The values are those of the pair with the highest work of separation less the cost of its two cuts, which is the potential's less what the bare slabs gain in DFT. Band edges are those of the unstrained bulk crystals in HSE06, plus any spin–orbit shift from r²SCAN in VASP, lined up by the atoms' potentials in each slab's middle, and followed to the interface along any field there.", "check_against_measurements": {"summary": "The barriers were compared with published measurements on 249 pairs, whatever face was measured and with a pair's two barriers related by its measured gap, and were 0.45 eV off for electrons and 0.53 for holes (root mean square), with the largest misses on wide gaps. Their differences between two substrates under one metal beat predicting none, though for electrons only narrowly without the gaps of over 5 eV, but those between two metals on one substrate didn't: they were 0.44 eV off against 0.38, though 70% of those measured at 0.2 eV or more had the right sign. The works were compared with those of 62 pairs, mostly from liquid drops on ceramics or glass and then raised by 28% (the median by which the solid metals' calculated surface energies exceed their liquids' measured surface tensions), and were 0.76 J/m² too high on average, most of all on nitrides, SiC and diamond, and their differences were worse than predicting none (1.04 against 0.54 J/m²). The dipole is unchecked. Where two metals' barriers were calculated to differ by 0.65 eV or more, the measured difference was typically a third of that, so a ranking of metals is the calculation's, and may not hold in real contacts. The 25 electron barriers that were calculated at 0.6 eV or less, with 1.5 eV or more for holes, were 0.5 eV too low on average. About a fifth of the library was added after this comparison: most of its magnets, ordered alloys and semimetals, every crystal of over 24 atoms, and those with Pr, Nd or a noble gas. Eleven electron barriers with those metals, seven of them Cr's, were then 0.77 eV off, or 0.43 without Cr on BN, which was 2.2 eV too low. Three more were stopped unfinished.", "properties": {"electron barrier": {"bar": "missed, with an error in a change of substrate of 0.63 eV, against a bar of 0.40 and 1.31 for predicting no change", "least_change_taken_as_resolved": "0.65 eV"}, "hole barrier": {"bar": "missed, with an error in a change of substrate of 0.80 eV, against a bar of 0.40 and 1.71 for predicting no change", "least_change_taken_as_resolved": "0.8 eV"}}, "failed": {"a barrier's change between two metals on one substrate": "an error of 0.44 eV, against a bar of 0.40 and 0.38 for predicting no change", "work of separation": "an error in a change of 1.04 J/m², against a bar of 0.45 and 0.54 for predicting no change"}}, "known_limit": "Against measurements of liquid metals on crystals with a gap, this method's works of separation did worse than predicting no change. They are those of ideal, clean faces, and can be many times the measured ones, above all on diamond, SiC and nitrides. Our DFT code often warns that a k-mesh, which is shifted off Γ, lacks the crystal's symmetry. For 107 bulk crystals with that warning, the HSE06 gaps were within 0.1 eV of VASP's. Its effect on the slabs is untested.", "warnings": ["Nothing tests how far the two crystals would react in time, or whether this interface could be grown. Other faces, endings or oxygen contents can give very different values."], "substrate": {"formula": "Sr4As2O", "space_group": "I4/mmm", "lattice_lengths_A": [4.839, 4.839, 16.302], "face": "(001)", "cells_in_the_ending": 1, "outer_planes_before_relaxing": "Sr, As at 0.6 Å, Sr₂O at 2.8 Å", "on_the_relaxed_bare_face": "each element's outermost atom lies at a depth of 0.0 Å for Sr, 0.5 Å for As and 2.6 Å for O", "hse06_gap_eV": 1.75, "r2scan_rvv10_gap_without_spin_orbit_coupling_eV": 1.52, "spin_orbit_coupling_included": true, "bare_ionisation_energy_eV": 3.72, "bare_electron_affinity_eV": 1.97}, "film": {"formula": "WSi2", "space_group": "I4/mmm", "lattice_lengths_A": [3.204, 3.204, 7.795], "face": "(001)", "cells_in_the_ending": 1, "outer_planes_before_relaxing": "Si, W at 1.3 Å, Si at 2.6 Å", "on_the_relaxed_bare_face": "each element's outermost atom lies at a depth of 0.0 Å for Si and 1.2 Å for W", "note": "The lattice lengths are the unstrained crystal's, and the bare levels the strained film's.", "bare_work_function_eV": 4.56}, "fit": "9 cells of WSi₂(001) on 4 of Sr₄As₂O(001), with [010] along [010], in 93.7 Å² and 165 atoms; the film is strained by +0.7% and +0.7% in the plane and −0.1% along its normal", "values": {"electron_barrier_eV": 0.28, "hole_barrier_eV": 1.47, "work_of_separation_J_per_m2": 1.04, "shortest_distance_across_A": 2.68, "interface_dipole_eV": 2.31}, "standard_errors": {}, "definitions": {"electron_barrier_eV": "The substrate's conduction edge less the Fermi level.", "hole_barrier_eV": "The Fermi level less the substrate's valence edge.", "work_of_separation_J_per_m2": "The energy to part the interface into two relaxed slabs, with the film still strained.", "shortest_distance_across_A": "The shortest distance between an atom of the substrate and one of the film.", "interface_dipole_eV": "How far joining raises the film's levels against the substrate's, from where a common vacuum level puts them."}, "search": ["the learned potential PET-MAD, with D3's dispersion, relaxed 32 placings, and has a work of separation of 1.14 J/m² for this one", "Sr₄As₂O ends, before relaxing and in one cell of its face, in Sr, As at 0.6 Å, Sr₂O at 2.8 Å", "WSi₂ ends, before relaxing and in one cell of its face, in Si, W at 1.3 Å, Si at 2.6 Å"], "other_endings": [], "bonding": "shortest distance across 2.68 Å (Si–As, the film's atom first); contacts within 1.17 times their covalent radii and 0.7 Å of both atoms' shortest: Si–As 2.1 per nm² at 2.68 Å, Si–Sr 8.5 per nm² at 2.79–3.23 Å, W–Sr 1.1 per nm² at 3.35 Å", "structure": {"cell_A": [[9.678, 0.0, 0.0], [0.0, 9.678, 0.0], [0.0, 0.0, 48.0]], "symbols": "Sr As Sr Sr O As Sr Sr As Sr Sr O As Sr Sr As Sr Sr O As Sr Sr As Sr Sr O As Sr Sr As Sr Sr O As Sr Sr As Sr Sr O As Sr Sr As Sr Sr O As Sr Sr As Sr Sr O As Sr Sr As Sr Sr O As Sr Sr As Sr Sr O As Sr Sr As Sr Sr O As Sr Sr As Sr Sr O As Sr Si W Si Si W Si Si W Si Si W Si Si W Si Si W Si Si W Si Si W Si Si W Si Si W Si Si W Si Si W Si Si W Si Si W Si Si W Si Si W Si Si W Si Si W Si Si W Si Si W Si Si W Si Si W Si Si W Si Si W Si Si W Si Si W Si Si W Si", "substrate_atoms": 84, "positions_from_the_learned_potential_A": [[0.0, 0.01, 6.88], [2.42, 2.41, 7.41], [2.42, 9.68, 9.6], [9.68, 2.42, 9.61], [9.68, 9.68, 9.48], [2.42, 2.42, 11.86], [4.84, 4.84, 12.47], [2.42, 2.42, 14.98], [0.0, 0.0, 15.59], [0.0, 2.42, 17.8], [2.42, 0.0, 17.8], [2.42, 2.42, 17.8], [0.0, 0.0, 20.01], [2.42, 2.42, 20.62], [0.0, 0.0, 23.13], [2.42, 2.42, 23.74], [2.43, 0.05, 25.98], [9.67, 2.4, 26.15], [0.0, 9.61, 26.07], [2.6, 2.67, 28.22], [4.84, 4.91, 28.65], [0.0, 4.85, 6.88], [2.42, 7.25, 7.41], [2.42, 4.84, 9.6], [9.68, 7.26, 9.61], [9.68, 4.84, 9.48], [2.42, 7.26, 11.86], [4.84, 9.68, 12.47], [2.42, 7.26, 14.98], [0.0, 4.84, 15.59], [0.0, 7.26, 17.8], [2.42, 4.84, 17.8], [2.42, 7.26, 17.8], [0.0, 4.84, 20.01], [2.42, 7.26, 20.62], [0.0, 4.84, 23.13], [2.42, 7.26, 23.74], [2.44, 4.83, 25.87], [0.0, 7.21, 25.75], [0.0, 4.82, 25.87], [2.62, 7.14, 28.16], [4.84, 9.67, 28.6], [4.84, 0.01, 6.88], [7.25, 2.41, 7.41], [7.26, 9.68, 9.6], [4.84, 2.42, 9.61], [4.84, 9.68, 9.48], [7.26, 2.42, 11.86], [9.68, 4.84, 12.47], [7.26, 2.42, 14.98], [4.84, 0.0, 15.59], [4.84, 2.42, 17.8], [7.26, 0.0, 17.8], [7.26, 2.42, 17.8], [4.84, 0.0, 20.01], [7.26, 2.42, 20.62], [4.84, 0.0, 23.13], [7.26, 2.42, 23.74], [7.24, 0.04, 25.98], [4.84, 2.47, 25.9], [4.84, 0.02, 25.89], [7.08, 2.67, 28.22], [9.68, 4.94, 28.58], [4.84, 4.85, 6.88], [7.25, 7.25, 7.41], [7.26, 4.84, 9.6], [4.84, 7.26, 9.61], [4.84, 4.84, 9.48], [7.26, 7.26, 11.86], [9.68, 9.68, 12.47], [7.26, 7.26, 14.98], [4.84, 4.84, 15.59], [4.84, 7.26, 17.8], [7.26, 4.84, 17.8], [7.26, 7.26, 17.8], [4.84, 4.84, 20.01], [7.26, 7.26, 20.62], [4.84, 4.84, 23.13], [7.26, 7.26, 23.74], [7.23, 4.83, 25.88], [4.84, 7.26, 25.85], [4.84, 4.87, 25.66], [7.05, 7.14, 28.16], [0.0, 8.87, 28.62], [9.67, 3.49, 41.12], [8.06, 5.1, 39.87], [9.67, 3.49, 38.61], [8.06, 5.1, 37.31], [9.67, 3.49, 36.03], [8.04, 5.11, 34.72], [9.67, 3.52, 33.48], [8.06, 5.08, 32.14], [9.67, 3.36, 31.02], [3.22, 3.49, 41.12], [1.61, 5.1, 39.87], [3.22, 3.49, 38.61], [1.61, 5.1, 37.31], [3.22, 3.49, 36.03], [1.63, 5.11, 34.72], [3.26, 3.52, 33.38], [1.61, 5.08, 32.14], [3.06, 3.28, 30.76], [6.45, 3.49, 41.12], [4.83, 5.1, 39.87], [6.45, 3.49, 38.61], [4.83, 5.1, 37.31], [6.44, 3.49, 36.03], [4.83, 5.11, 34.7], [6.41, 3.52, 33.38], [4.83, 5.09, 32.04], [6.61, 3.28, 30.76], [9.67, 0.26, 41.12], [8.06, 1.87, 39.87], [9.67, 0.26, 38.61], [8.06, 1.87, 37.31], [9.67, 0.26, 36.03], [8.04, 1.89, 34.78], [9.67, 0.25, 33.53], [8.06, 1.88, 32.3], [9.67, 0.43, 31.08], [3.22, 0.26, 41.12], [1.61, 1.87, 39.87], [3.22, 0.26, 38.61], [1.61, 1.87, 37.31], [3.22, 0.26, 36.03], [1.62, 1.89, 34.78], [3.25, 0.24, 33.46], [1.61, 1.88, 32.3], [3.09, 0.29, 30.96], [6.45, 0.26, 41.12], [4.83, 1.87, 39.87], [6.45, 0.26, 38.61], [4.83, 1.87, 37.31], [6.44, 0.26, 36.03], [4.83, 1.89, 34.72], [6.42, 0.24, 33.46], [4.83, 1.86, 32.14], [6.57, 0.29, 30.97], [9.67, 6.71, 41.12], [8.06, 8.33, 39.87], [9.67, 6.71, 38.61], [8.06, 8.33, 37.31], [9.67, 6.71, 36.03], [8.04, 8.31, 34.75], [9.67, 6.69, 33.43], [8.08, 8.35, 32.22], [9.67, 6.77, 30.92], [3.22, 6.71, 41.12], [1.61, 8.33, 39.87], [3.22, 6.71, 38.61], [1.61, 8.33, 37.31], [3.22, 6.71, 36.03], [1.62, 8.31, 34.75], [3.24, 6.69, 33.36], [1.59, 8.35, 32.22], [3.07, 6.82, 30.75], [6.45, 6.71, 41.12], [4.83, 8.33, 39.87], [6.45, 6.71, 38.61], [4.83, 8.33, 37.31], [6.44, 6.71, 36.03], [4.83, 8.3, 34.72], [6.43, 6.69, 33.35], [4.83, 8.32, 32.13], [6.59, 6.81, 30.75]], "relaxed_positions_A": [[0.0, 0.01, 6.88], [2.42, 2.41, 7.41], [2.42, 9.68, 9.6], [9.68, 2.42, 9.61], [9.68, 9.68, 9.48], [2.42, 2.42, 11.86], [4.84, 4.84, 12.47], [2.42, 2.42, 14.98], [0.0, 0.0, 15.59], [0.0, 2.42, 17.8], [2.42, 0.0, 17.8], [2.42, 2.42, 17.8], [0.0, 0.0, 20.01], [2.42, 2.42, 20.62], [0.0, 0.0, 23.13], [2.42, 2.42, 23.74], [2.43, 0.04, 25.96], [9.68, 2.4, 26.15], [-0.0, 9.62, 26.0], [2.56, 2.6, 28.18], [4.84, 4.88, 28.57], [0.0, 4.85, 6.88], [2.42, 7.25, 7.41], [2.42, 4.84, 9.6], [9.68, 7.26, 9.61], [9.68, 4.84, 9.48], [2.42, 7.26, 11.86], [4.84, 9.68, 12.47], [2.42, 7.26, 14.98], [0.0, 4.84, 15.59], [0.0, 7.26, 17.8], [2.42, 4.84, 17.8], [2.42, 7.26, 17.8], [0.0, 4.84, 20.01], [2.42, 7.26, 20.62], [0.0, 4.84, 23.13], [2.42, 7.26, 23.74], [2.43, 4.82, 25.87], [0.0, 7.22, 25.78], [-0.0, 4.82, 25.81], [2.57, 7.15, 28.17], [4.84, 9.76, 28.63], [4.84, 0.01, 6.88], [7.25, 2.41, 7.41], [7.26, 9.68, 9.6], [4.84, 2.42, 9.61], [4.84, 9.68, 9.48], [7.26, 2.42, 11.86], [9.68, 4.84, 12.47], [7.26, 2.42, 14.98], [4.84, 0.0, 15.59], [4.84, 2.42, 17.8], [7.26, 0.0, 17.8], [7.26, 2.42, 17.8], [4.84, 0.0, 20.01], [7.26, 2.42, 20.62], [4.84, 0.0, 23.13], [7.26, 2.42, 23.74], [7.25, 0.04, 25.96], [4.84, 2.45, 25.87], [4.84, 0.01, 25.81], [7.11, 2.6, 28.18], [9.68, 4.93, 28.65], [4.84, 4.85, 6.88], [7.25, 7.25, 7.41], [7.26, 4.84, 9.6], [4.84, 7.26, 9.61], [4.84, 4.84, 9.48], [7.26, 7.26, 11.86], [9.68, 9.68, 12.47], [7.26, 7.26, 14.98], [4.84, 4.84, 15.59], [4.84, 7.26, 17.8], [7.26, 4.84, 17.8], [7.26, 7.26, 17.8], [4.84, 4.84, 20.01], [7.26, 7.26, 20.62], [4.84, 4.84, 23.13], [7.26, 7.26, 23.74], [7.25, 4.82, 25.87], [4.84, 7.26, 25.87], [4.84, 4.86, 25.68], [7.1, 7.15, 28.17], [0.0, 9.02, 28.65], [9.68, 3.5, 41.19], [8.06, 5.12, 39.93], [9.68, 3.5, 38.67], [8.06, 5.12, 37.37], [9.67, 3.5, 36.09], [8.05, 5.12, 34.79], [9.67, 3.53, 33.52], [8.03, 5.1, 32.18], [9.67, 3.32, 31.06], [3.23, 3.5, 41.19], [1.61, 5.12, 39.93], [3.23, 3.5, 38.67], [1.61, 5.12, 37.37], [3.22, 3.5, 36.09], [1.62, 5.12, 34.79], [3.26, 3.55, 33.46], [1.64, 5.1, 32.18], [3.11, 3.42, 30.83], [6.45, 3.5, 41.19], [4.84, 5.12, 39.93], [6.45, 3.5, 38.67], [4.84, 5.12, 37.37], [6.45, 3.5, 36.09], [4.83, 5.13, 34.81], [6.41, 3.55, 33.46], [4.84, 5.16, 31.91], [6.56, 3.42, 30.83], [9.68, 0.28, 41.19], [8.06, 1.89, 39.93], [9.68, 0.28, 38.67], [8.06, 1.89, 37.37], [9.67, 0.28, 36.09], [8.05, 1.9, 34.83], [9.67, 0.28, 33.57], [8.02, 1.91, 32.34], [9.67, 0.48, 31.2], [3.23, 0.28, 41.19], [1.61, 1.89, 39.93], [3.23, 0.28, 38.67], [1.61, 1.89, 37.37], [3.22, 0.28, 36.09], [1.62, 1.9, 34.83], [3.26, 0.25, 33.51], [1.65, 1.91, 32.34], [3.16, 0.26, 31.05], [6.45, 0.28, 41.19], [4.84, 1.89, 39.93], [6.45, 0.28, 38.67], [4.84, 1.89, 37.37], [6.45, 0.28, 36.09], [4.83, 1.89, 34.79], [6.41, 0.25, 33.51], [4.83, 1.93, 32.18], [6.51, 0.27, 31.06], [9.68, 6.73, 41.19], [8.06, 8.34, 39.93], [9.68, 6.73, 38.67], [8.06, 8.34, 37.37], [9.67, 6.73, 36.09], [8.05, 8.33, 34.8], [9.67, 6.7, 33.47], [8.06, 8.35, 32.24], [9.67, 6.78, 30.98], [3.23, 6.73, 41.19], [1.61, 8.34, 39.93], [3.23, 6.73, 38.67], [1.61, 8.34, 37.37], [3.22, 6.73, 36.09], [1.62, 8.33, 34.8], [3.21, 6.71, 33.44], [1.61, 8.35, 32.24], [3.06, 6.76, 30.78], [6.45, 6.73, 41.19], [4.84, 8.34, 39.93], [6.45, 6.73, 38.67], [4.84, 8.34, 37.37], [6.45, 6.73, 36.09], [4.83, 8.32, 34.79], [6.46, 6.71, 33.44], [4.84, 8.27, 32.19], [6.61, 6.76, 30.78]], "largest_force_eV_per_A": 0.054}, "run_times": ["structure search with the learned potential PET-MAD and D3 (165 atoms): 144 s on 16 vCPUs (Intel Xeon).", "r²SCAN+rVV10 potentials and edges of a bulk crystal in our DFT code (7 atoms): 9 s on 16 vCPUs (Intel Xeon).", "HSE06 band edges of a bulk crystal in our DFT code (7 atoms): 8 s on 16 vCPUs (AMD EPYC).", "r²SCAN+rVV10 relaxation of a slab in our DFT code, 3 runs (81 to 165 atoms): 51 to 655 s each on 16 vCPUs (AMD EPYC).", "r²SCAN+rVV10 single point of a slab in our DFT code (165 atoms): 235 s on 60 vCPUs (Intel Xeon).", "r²SCAN+rVV10 single point of a slab in our DFT code, 2 runs (81 to 84 atoms): 46 to 170 s each on 16 vCPUs (AMD EPYC, Intel Xeon)."]}